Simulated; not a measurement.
{"property": "wetting of a surface by a metal: the energies of its first pseudomorphic layers", "metal": "Ru", "substrate": "Ag(110)", "series": ["Whole layers on Ag(110), by the metal", "Whole layers of Ru, by the substrate"], "slab": "The slab was cut from the bulk crystal, and its lowest 3 atoms are held. Its cell has 11 atoms.", "method": "Plane-wave PAW DFT, with a dipole correction, a 17×12 k-mesh shifted off Γ and 0.15 eV of Gaussian smearing, from which the energies are extrapolated to none. r²SCAN+rVV10 (cutoff 450 eV) chose the structures. PBEsol (420 eV), rev-vdW-DF2 (420 eV) and RPBE (420 eV) relaxed those again wherever they give a value, with no wider search. Each of these has its own lattice constant. In the DFT code each final energy had a search for lower electronic states with collinear spins, which doesn't try every magnetic order. There is no spin–orbit, zero-point or thermal term, and no vibrations were calculated. The free atom is in each method's lowest state, which needn't be the real atom's.", "search": "Each layer has one atom in the face's smallest cell. It was relaxed from each deep hollow of the best stack so far. The stacks of two and three were also built whole on the clean slab, with each layer in either of its two deepest places, and relaxed. Each method then relaxed the best again from a shifted start with no symmetry, while the other places may be saddles. The buried layer began as the first, with its atom and the substrate's top one swapped. The face's smallest cell allows nothing with a longer period, such as a slightly denser or looser layer, a dislocation, a ripple, or an alloy or antiferromagnetic order within a layer, any of which could lie lower. The clean face is unreconstructed too, which favours wetting where the real one reconstructs.", "definitions": "A layer's energy is the best stack's with it less the best without it, for each atom, over the unstrained bulk metal. If the first is negative, a whole layer is lower than large islands on this bare surface, so the metal wets it in equilibrium. If it's positive, this pseudomorphic layer alone doesn't wet.", "known_errors": "This method missed our own mark against measurements. In r²SCAN+rVV10 the first layer's sign gave the observed growth in 29 of 35 pairs, and wrongly said 'wets' in 1 and 'does not wet' in 5, while guessing that metals alone are wetted gets 29. Most of the latter misses are cobalt's. Real growth needn't be in equilibrium, and no nitride or carbide was among those pairs. On twelve of their own faces, metals' layers, which should be zero, were within 0.04 eV of it (about 1% of their cohesive energies). The smallest cell can hold a layer that isn't stable. ", "doubts": ["Some of these results are doubtful; see the notes after them."], "layers'_energies_over_the_bulk_metal_eV": {"layer 1": {"r²SCAN+rVV10": 2.43, "PBEsol": 2.72, "rev-vdW-DF2": 2.64, "RPBE": 2.54}, "layer 2": {"r²SCAN+rVV10": 0.25, "PBEsol": -0.05, "rev-vdW-DF2": 0.05, "RPBE": 0.18}, "layer 3": {"r²SCAN+rVV10": 0.42, "PBEsol": 0.38, "rev-vdW-DF2": 0.32, "RPBE": 0.31}}, "agreement_on_the_sign": {"layer 1": "all 4 methods agree", "layer 2": "the methods disagree", "layer 3": "all 4 methods agree"}, "first_layer's_change_of_the_surface_energy_J_per_m2": {"r²SCAN+rVV10": 3.31, "PBEsol": 3.75, "rev-vdW-DF2": 3.55, "RPBE": 3.24}, "first_layer's_binding_against_free_atoms_eV": {"r²SCAN+rVV10": 4.24, "PBEsol": 5.05, "rev-vdW-DF2": 4.52, "RPBE": 3.44}, "first_layer_buried_under_the_substrate's_top_layer_over_lying_on_it_eV": {"r²SCAN+rVV10": -0.57, "PBEsol": -0.66, "rev-vdW-DF2": -0.62, "RPBE": -0.56}, "free_atom's_unpaired_electrons": {"r²SCAN+rVV10": 4.0, "PBEsol": 4.0, "rev-vdW-DF2": 4.0, "RPBE": 4.0}, "bulk_metal_cohesive_energy_eV": {"r²SCAN+rVV10": 6.67, "PBEsol": 7.77, "rev-vdW-DF2": 7.16, "RPBE": 5.98}, "in_r²SCAN+rVV10": {"surface_cell_ang": [[2.883, 0.0], [0.0, 4.077]], "bulk_metal": "hcp, with a = 2.697 Å and c = 4.253 Å", "principal_strains_of_the_layers_percent": {"against fcc (110) at the same volume per atom": [8.2, 8.2]}, "clean_slab": {"work_function_eV": 4.12}, "with 1 layer": {"neighbours_beneath_from_the_first_layer_up": ["5 Ag at 2.76 Å, and straight above Ag at a depth of 2.76 Å"], "bader_charges_from_the_first_layer_up_e": [0.09], "Hirshfeld_moments_from_the_first_layer_up_muB": [2.42], "top_layer's_d_band_centre_within_-10_to_8_eV_of_the_Fermi_level_eV": -1.18, "work_function_eV": 4.22, "atoms_ang": ["Ag 0.000 0.000 2.000", "Ag 1.441 2.038 3.441", "Ag 0.000 0.000 4.883", "Ag 1.441 2.038 6.327", "Ag 0.000 0.000 7.772", "Ag 1.441 2.038 9.214", "Ag 0.000 0.000 10.660", "Ag 1.441 2.038 12.104", "Ag 0.000 0.000 13.551", "Ag 1.441 2.038 14.970", "Ag 0.000 0.000 16.540", "Ru 1.441 2.038 17.726"]}, "with 2 layers": {"neighbours_beneath_from_the_first_layer_up": ["2 Ag at 2.98 Å, 1 Ag at 3.06 Å and 2 Ag at 3.11 Å, and straight above Ag at a depth of 3.06 Å", "2 Ru at 2.51 Å, 1 Ag at 2.62 Å and 2 Ru at 2.79 Å"], "bader_charges_from_the_first_layer_up_e": [-0.02, 0.0], "Hirshfeld_moments_from_the_first_layer_up_muB": [0.55, 0.92], "top_layer's_d_band_centre_within_-10_to_8_eV_of_the_Fermi_level_eV": -1.29, "work_function_eV": 4.86, "atoms_ang": ["Ag 0.000 0.000 2.000", "Ag 1.441 2.038 3.441", "Ag 0.000 0.000 4.883", "Ag 1.440 2.038 6.327", "Ag -0.002 0.000 7.773", "Ag 1.439 2.038 9.214", "Ag -0.003 -0.001 10.658", "Ag 1.438 2.038 12.110", "Ag -0.004 -0.001 13.531", "Ag 1.439 2.037 15.026", "Ag -0.004 -0.002 16.348", "Ru 1.578 2.037 18.081", "Ru 3.270 4.075 18.941"]}, "with 3 layers": {"neighbours_beneath_from_the_first_layer_up": ["1 Ag at 2.79 Å and 4 Ag at 2.83 Å, and straight above Ag at a depth of 2.79 Å", "2 Ru at 2.46 Å", "2 Ru at 2.55 Å and 4 Ru at 2.60 Å"], "best_stack_grown_layer_by_layer_over_this_one_eV": 0.05, "bader_charges_from_the_first_layer_up_e": [0.05, 0.03, -0.06], "Hirshfeld_moments_from_the_first_layer_up_muB": [0.16, 0.22, 0.24], "top_layer's_d_band_centre_within_-10_to_8_eV_of_the_Fermi_level_eV": -1.5, "work_function_eV": 4.79, "atoms_ang": ["Ag 0.000 0.000 2.000", "Ag 1.441 2.038 3.441", "Ag 0.000 0.000 4.883", "Ag 1.441 2.038 6.325", "Ag 0.000 0.000 7.771", "Ag 1.441 2.038 9.210", "Ag 0.000 0.000 10.658", "Ag 1.441 2.038 12.098", "Ag 0.000 0.000 13.542", "Ag 1.441 2.038 14.976", "Ag 0.000 0.000 16.440", "Ru 1.441 2.038 17.764", "Ru 1.441 4.077 19.147", "Ru 2.883 6.116 19.870"]}, "with the buried layer": {"top_atoms_ang": ["Ag 0.000 0.000 13.548", "Ag 1.441 2.038 14.972", "Ru 0.000 0.000 16.425", "Ag 1.441 2.038 17.743"]}}, "notes_on_the_results": {"doubts": ["The program questioned the state or energy of the stack of 2 in r²SCAN+rVV10 (unconfirmed_state).", "In r²SCAN+rVV10's stack of 3, the upper two layers differ in height by only 0.72 Å, and so are really one denser, buckled layer. The misfit strain of the open face doesn't describe it, and an energy that uses this stack includes that change of structure.", "With the stack of 2, a layer moved from r²SCAN+rVV10's structure by 1.2 Å in RPBE, so that energy is of another structure, which also affects any that is counted from it."]}, "run_times": ["r²SCAN+rVV10 relaxation of a bulk metal in the DFT code, 2 runs (1 to 2 atoms): 8 to 12 s each on 8 vCPUs (AMD EPYC).", "r²SCAN+rVV10 relaxation of a clean slab (11 atoms): 136 s on 16 vCPUs (AMD EPYC).", "r²SCAN+rVV10 relaxation of whole layers, with the search for lower states, in the DFT code, 23 runs (12 to 14 atoms): 276 to 3,058 s each on 8 vCPUs (AMD EPYC, AMD EPYC 9755, Intel Xeon).", "r²SCAN+rVV10 relaxation of whole layers from a shifted start, with no symmetry, in the DFT code, 8 runs (12 to 14 atoms): 107 to 535 s each on 8 vCPUs (AMD EPYC, AMD EPYC 9755).", "PBEsol relaxation of a bulk metal in the DFT code, 2 runs (1 to 2 atoms): 8 s each on 8 vCPUs (AMD EPYC).", "PBEsol relaxation of a clean slab (11 atoms): 12 s on 16 vCPUs (AMD EPYC).", "PBEsol relaxation of whole layers, with the search for lower states, in the DFT code, 5 runs (12 to 14 atoms): 92 to 228 s each on 8 vCPUs (AMD EPYC).", "PBEsol relaxation of whole layers from a shifted start, with no symmetry, in the DFT code, 5 runs (12 to 14 atoms): 68 to 99 s each on 8 vCPUs (AMD EPYC).", "rev-vdW-DF2 relaxation of a bulk metal in the DFT code, 2 runs (1 to 2 atoms): 6 to 9 s each on 8 vCPUs (AMD EPYC).", "rev-vdW-DF2 relaxation of a clean slab (11 atoms): 14 s on 16 vCPUs (AMD EPYC).", "rev-vdW-DF2 relaxation of whole layers, with the search for lower states, in the DFT code, 5 runs (12 to 14 atoms): 94 to 276 s each on 8 vCPUs (AMD EPYC).", "rev-vdW-DF2 relaxation of whole layers from a shifted start, with no symmetry, in the DFT code, 5 runs (12 to 14 atoms): 100 to 104 s each on 8 vCPUs (AMD EPYC).", "RPBE relaxation of a bulk metal in the DFT code, 2 runs (1 to 2 atoms): 8 s each on 8 vCPUs (AMD EPYC).", "RPBE relaxation of a clean slab (11 atoms): 14 s on 16 vCPUs (AMD EPYC).", "RPBE relaxation of whole layers, with the search for lower states, in the DFT code, 6 runs (12 to 14 atoms): 91 to 193 s each on 8 vCPUs (AMD EPYC).", "RPBE relaxation of whole layers from a shifted start, with no symmetry, in the DFT code, 5 runs (12 to 14 atoms): 91 to 421 s each on 8 vCPUs (AMD EPYC, Intel Xeon).", "r²SCAN+rVV10 single point of a clean slab, with the search for lower states, in the DFT code (11 atoms): 84 s on 16 vCPUs (AMD EPYC).", "r²SCAN+rVV10 states of a free atom in the DFT code (1 atoms): 40 s on 8 vCPUs (AMD EPYC).", "PBEsol single point of a clean slab, with the search for lower states, in the DFT code (11 atoms): 49 s on 16 vCPUs (AMD EPYC).", "PBEsol states of a free atom in the DFT code (1 atoms): 14 s on 8 vCPUs (AMD EPYC).", "rev-vdW-DF2 single point of a clean slab, with the search for lower states, in the DFT code (11 atoms): 51 s on 16 vCPUs (AMD EPYC).", "rev-vdW-DF2 states of a free atom in the DFT code (1 atoms): 24 s on 8 vCPUs (AMD EPYC).", "RPBE single point of a clean slab, with the search for lower states, in the DFT code (11 atoms): 44 s on 16 vCPUs (AMD EPYC).", "RPBE states of a free atom in the DFT code (1 atoms): 16 s on 8 vCPUs (AMD EPYC)."]}